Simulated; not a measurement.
{"series": "Reactions of MoBr4 in the gas: insertion at Mo–Br", "what_changes": "the other molecule", "about": "These values are gathered from the members' own records, and the series may have further members that aren't given here. A pair of members is compared in the methods that have both. The methods disagree on it if two put it in opposite orders, each by more than any stated margin, and it's otherwise too close to tell if one is within that margin. Signs are counted likewise. A percentage is null where the mean size is within the margin. Agreement between methods doesn't show that they're right.", "quantities": [{"quantity": "the reaction's enthalpy at 298 K, in kJ/mol", "methods_and_checks": ["Single points in def2-TZVPD in PySCF, on ωB97X-D3(BJ) structures (or in a few cases ωB97X-V's) that the learned potential OrbMol-v2 proposed, with harmonic thermal terms. Each is one reaction of free molecules in the gas, which was listed by rule, and the pair may react faster in another way. Against measurements on small molecules, ωB97M-V missed three of our five marks. Its reaction enthalpies are off by 7 kJ/mol on average (8%) in 27 cases with no transition metal, which passed, and by 20 (24%) in 14 with one, which missed. Its 16 rates of abstraction are off threefold on average, which passed. Its 12 other rates are off twentyfold, and their changes between like cases by 106%, which missed. The worst are its only two of transition metals: Ti(NMe2)4 with NH3 is ten million times too slow, for no known reason, and Fe(CO)4 with H2, which changes spin, 20,000 times too fast. Its 20 activation energies are off by 7 kJ/mol (42%), which missed. In that order CCSD(T), which lacks that Ti case, is off by 6%, 16%, elevenfold, eightfold and 21%. Four more cases have no calculated rate. Nearly all the rates are of silanes and germanes, and none is of Mo, W, Ru, Rh or Ir, nor of an exchange between centres, a silylation, an addition to an oxo or a transfer of O."], "members": [{"member": "MoBr4 + SiCl2 → Mo(SiBrCl2)Br3 (MoBr4 as a triplet) (Mo(SiBrCl2)Br3 as a triplet)", "note": "Its own record has doubts.", "ωB97M-V": -144.4, "PW6B95-D3(BJ)": -145.3, "PBE0-D3(BJ)": -161.3, "r²SCAN-D4": -153.4}, {"member": "MoBr4 + SiF2 → Mo(SiBrF2)Br3 (MoBr4 as a triplet) (Mo(SiBrF2)Br3 as a triplet)", "note": "Its own record has doubts.", "ωB97M-V": -131.6, "PW6B95-D3(BJ)": -133.0, "PBE0-D3(BJ)": -148.8, "r²SCAN-D4": -149.8}, {"member": "MoBr4 + SiH2 → Mo(SiH2Br)Br3 (MoBr4 as a triplet) (Mo(SiH2Br)Br3 as a triplet)", "note": "Its own record has doubts.", "ωB97M-V": -228.1, "PW6B95-D3(BJ)": -231.3, "PBE0-D3(BJ)": -244.5, "r²SCAN-D4": -240.7}], "agreement": {"margin": 4.0, "all methods": {"on_each_member's_sign": {"agree": 3, "disagree": 0}, "on_each_pair's_order": {"agree": 2, "disagree": 0, "too_close_to_tell": 1}}, "PW6B95-D3(BJ) against ωB97M-V": {"on_each_member's_sign": {"agree": 3, "disagree": 0}, "on_each_pair's_order": {"agree": 3, "disagree": 0}, "mean_difference": -1.83, "mean_absolute_difference_as_percent_of_the_mean_size": 1.1, "mean_absolute_difference_in_changes_between_members_as_percent_of_their_mean_size": 2.4}, "PBE0-D3(BJ) against ωB97M-V": {"on_each_member's_sign": {"agree": 3, "disagree": 0}, "on_each_pair's_order": {"agree": 3, "disagree": 0}, "mean_difference": -16.8, "mean_absolute_difference_as_percent_of_the_mean_size": 10.0, "mean_absolute_difference_in_changes_between_members_as_percent_of_their_mean_size": 0.8}, "r²SCAN-D4 against ωB97M-V": {"on_each_member's_sign": {"agree": 3, "disagree": 0}, "on_each_pair's_order": {"agree": 2, "disagree": 0, "too_close_to_tell": 1}, "mean_difference": -13.3, "mean_absolute_difference_as_percent_of_the_mean_size": 7.9, "mean_absolute_difference_in_changes_between_members_as_percent_of_their_mean_size": 9.5}}}]}